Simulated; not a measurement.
{"material": "amorphous Si₆₀Y₄₀ oxynitride with 38% N", "family": "silicate, aluminate and oxynitride glasses", "design": {"Al": 0, "Mg": 0, "Sr": 0, "La": 0, "Y": 40, "Sc": 0, "Ta": 0, "Ti": 0, "nitrogen": 38}, "nominal_atomic_percent": {"Si": 23.88, "Y": 15.92, "O": 37.32, "N": 22.88}, "method": "One small cell of this glass, which a learned potential quenched from the melt. r²SCAN in the DFT code relaxed the atoms without spin, in a cell whose volume the potential had set, and HSE06 was run on the result. A gap lies between a cell's highest filled and lowest empty levels at Γ, so tail and defect states count. The formation energy is from the elements' crystals and O₂ and N₂ molecules, with no correction. The quench is many orders of magnitude faster than any real melt's, and the glass has no hydrogen or pores, so a deposited film may be denser or lighter. This composition may crystallise, unmix or lose nitrogen when it is really melted.", "check_against_measurements": "None of these values has been checked against measurements.", "atoms_in_the_cell": {"N": 19, "O": 31, "Si": 20, "Y": 13}, "shows_crystalline_order": false, "formation_energy_ev_per_atom": -2.506, "r2scan_gap_ev": 3.189, "hse06_gap_ev": 4.1, "relaxation": {"converged": true, "steps": 8, "energy_change_ev": -0.205, "largest_force_left_ev_per_angstrom": 0.046}, "structure_from_the_learned_potential": {"cubic_cell_side_angstrom": 10.232, "positions_angstrom": {"N": [[2.042, 9.561, 5.763], [2.184, 2.089, 5.525], [6.159, 9.45, 2.223], [6.221, 3.681, 8.702], [10.175, 1.255, 6.592], [1.773, 9.749, 0.596], [1.163, 5.458, 4.11], [6.881, 6.523, 0.044], [7.124, 8.629, 4.94], [6.727, 7.326, 7.549], [3.939, 0.938, 1.952], [0.388, 4.58, 1.485], [9.409, 7.524, 6.586], [1.23, 1.025, 2.791], [6.018, 4.23, 5.943], [10.171, 3.069, 4.076], [6.191, 1.575, 0.51], [7.891, 9.917, 6.96], [1.298, 8.16, 8.511]], "O": [[8.424, 7.97, 2.523], [8.606, 4.966, 3.212], [8.508, 0.395, 1.116], [6.636, 9.347, 9.674], [2.102, 0.636, 8.179], [1.349, 7.078, 0.923], [2.645, 3.222, 3.291], [8.707, 4.214, 6.394], [8.194, 1.738, 8.574], [2.561, 5.195, 9.852], [4.654, 7.56, 9.525], [8.015, 3.826, 0.402], [3.944, 4.994, 4.475], [8.313, 0.776, 4.218], [9.534, 6.233, 9.09], [1.965, 2.191, 0.409], [3.962, 4.903, 7.63], [5.974, 6.883, 3.186], [4.35, 9.609, 4.267], [3.58, 8.374, 2.032], [9.968, 0.08, 9.06], [1.207, 5.993, 7.111], [4.397, 2.434, 7.342], [5.83, 2.497, 3.242], [3.602, 7.513, 5.892], [5.201, 3.726, 1.031], [1.098, 8.439, 3.072], [0.655, 3.35, 8.536], [2.98, 5.493, 2.093], [4.65, 9.731, 6.936], [6.332, 1.347, 5.676]], "Si": [[6.973, 8.2, 3.227], [6.956, 0.031, 0.839], [1.927, 8.4, 1.676], [0.151, 7.037, 7.935], [1.556, 0.763, 6.492], [10.197, 4.537, 3.208], [4.483, 9.663, 2.64], [7.351, 0.114, 5.333], [2.245, 0.993, 1.455], [6.54, 3.245, 0.025], [1.719, 5.474, 0.968], [1.282, 9.712, 9.121], [6.286, 7.699, 9.214], [5.172, 2.175, 1.806], [3.685, 9.2, 5.769], [7.87, 8.207, 6.589], [5.229, 3.901, 7.391], [1.417, 2.224, 3.947], [2.639, 4.849, 3.581], [9.121, 0.689, 7.731]], "Y": [[9.646, 9.964, 2.837], [8.732, 6.074, 1.14], [2.721, 3.168, 8.86], [3.109, 6.825, 8.169], [0.494, 3.746, 6.376], [6.002, 0.898, 7.98], [9.796, 2.481, 10.187], [4.432, 2.627, 4.984], [7.812, 5.223, 8.056], [7.811, 3.191, 4.626], [5.429, 6.317, 5.345], [4.969, 6.306, 1.227], [1.133, 7.519, 5.223]]}}, "structure_relaxed_by_dft": {"cubic_cell_side_angstrom": 10.232, "positions_angstrom": {"N": [[1.982, 9.537, 5.749], [2.225, 2.072, 5.54], [6.152, 9.45, 2.226], [6.149, 3.863, 8.792], [10.156, 1.279, 6.562], [1.743, 9.757, 0.586], [1.187, 5.405, 4.148], [6.891, 6.566, 0.094], [7.103, 8.624, 4.943], [6.7, 7.333, 7.567], [3.941, 0.942, 1.937], [0.424, 4.596, 1.484], [9.362, 7.494, 6.574], [1.274, 0.992, 2.817], [6.062, 4.274, 6.016], [10.197, 3.042, 4.041], [6.188, 1.576, 0.497], [7.899, 9.918, 6.965], [1.243, 8.19, 8.493]], "O": [[8.423, 7.981, 2.545], [8.649, 4.994, 3.217], [8.487, 0.376, 1.12], [6.624, 9.346, 9.659], [2.09, 0.637, 8.152], [1.464, 7.065, 0.856], [2.672, 3.206, 3.317], [8.773, 4.19, 6.367], [8.157, 1.802, 8.518], [2.647, 5.149, 9.873], [4.644, 7.531, 9.529], [8.028, 3.8, 0.424], [3.982, 4.977, 4.48], [8.306, 0.763, 4.23], [9.506, 6.25, 9.087], [1.956, 2.184, 0.416], [3.874, 4.867, 7.533], [5.986, 6.877, 3.177], [4.321, 9.608, 4.269], [3.557, 8.4, 2.046], [9.965, 0.178, 9.058], [1.168, 6.02, 7.116], [4.459, 2.423, 7.391], [5.829, 2.45, 3.27], [3.579, 7.503, 5.884], [5.239, 3.719, 1.1], [1.035, 8.388, 3.012], [0.681, 3.369, 8.53], [3.006, 5.477, 2.116], [4.591, 9.721, 6.925], [6.332, 1.332, 5.702]], "Si": [[6.966, 8.2, 3.223], [6.941, 0.023, 0.827], [1.92, 8.399, 1.654], [0.113, 7.056, 7.934], [1.52, 0.766, 6.469], [10.222, 4.52, 3.193], [4.477, 9.675, 2.648], [7.347, 0.104, 5.34], [2.243, 0.983, 1.456], [6.541, 3.262, 0.034], [1.774, 5.453, 0.968], [1.257, 9.739, 9.106], [6.276, 7.687, 9.227], [5.194, 2.16, 1.824], [3.626, 9.185, 5.756], [7.841, 8.21, 6.603], [5.211, 3.924, 7.428], [1.453, 2.203, 3.969], [2.668, 4.837, 3.597], [9.106, 0.743, 7.716]], "Y": [[9.643, 9.988, 2.837], [8.753, 6.097, 1.139], [2.727, 3.11, 8.858], [3.06, 6.81, 8.173], [0.572, 3.831, 6.332], [5.977, 0.818, 7.945], [9.812, 2.502, 10.15], [4.455, 2.661, 5.016], [7.822, 5.217, 7.992], [7.899, 3.157, 4.678], [5.424, 6.334, 5.355], [4.989, 6.262, 1.187], [1.077, 7.5, 5.195]]}}, "run_times": ["a learned potential's quench at 7 K/ps in LAMMPS, 4 melts to a run, 4 runs (402 atoms): 4,050 to 4,111 s each on 4 vCPUs (AMD EPYC).", "a learned potential's quench of 6 small cells in LAMMPS (83 atoms): 381 s on 4 vCPUs (AMD EPYC).", "r²SCAN relaxation, 6 runs (80 to 83 atoms): 24 to 55 s each on 16 vCPUs (AMD EPYC).", "r²SCAN single point, 6 runs (80 to 83 atoms): 4 to 8 s each on 16 vCPUs (AMD EPYC).", "HSE06 single point, 6 runs (80 to 83 atoms): 12 to 21 s each on 16 vCPUs (AMD EPYC)."]}